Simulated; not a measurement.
{"formula": "Ga2AtBr", "space_group": "C2/m", "property": "band gap", "method": {"name": "HSE06, without phonons or spin–orbit coupling, but for the values that name the coupling", "program": "dft", "known_error": "We have no test against measurement on compounds of Po or At, and in our tests on 56 of Tl, Pb or Bi, HSE06 without spin–orbit coupling missed the measured gap by 0.5 eV on average, and was usually too wide."}, "notes": ["The change that spin–orbit coupling makes to the gap is from HSE06 made self-consistent with it.", "In our tests on 16 gaps under 4 eV, HSE06 with the coupling was 0.2 eV narrower than measured on average, and it can be 1 eV narrower in an ionic crystal.", "Coordinates of k are in the reciprocal axes of the conventional cell.", "The remaining notes are on the crystal's structure and ground state.", "Nearly all the compounds of At from which the hull is built are copies of like elements' compounds, so a missing competing phase is likelier than usual.", "Spin–orbit coupling, left out unless a result names it, is strong in At. In our r²SCAN tests it raised four astatides' formation energies by 0.2 eV per At atom, lowered KAtF₄'s by as much, and narrowed the astatides' gaps by up to 0.9 eV.", "The ground state's two gaps alone don't show whether spin–orbit coupling has inverted the bands."], "caution": "Some of these results are doubtful; see the notes after them.", "structure": {"cell": {"a": 8.748, "b": 4.594, "c": 14.344, "beta": 103.89}, "sites": [["Ga", "4i", 0.2015, 0, 0], ["Ga", "4i", 0.2949, 0, 0.4997], ["At", "4i", 0.4375, 0, 0.3407], ["Br", "4i", 0.0523, 0, 0.1329]], "relaxed_in": "r²SCAN+rVV10", "starting_structure": "a guess, made by putting other elements into another crystal's structure, with its cell estimated from like compounds, by learned potentials and a fit to DFT's volumes"}, "values": {"band_gap_eV": 0.9, "gap_type": "indirect", "valence_top_at": "zone-boundary point k = (1, 0, 0)", "conduction_bottom_at": "Γ", "least_direct_gap_eV": 1.02, "least_direct_gap_at": "zone-boundary point k = (1, 0, 0)", "band_gap_with_spin_orbit_eV": 0.65, "least_direct_gap_with_spin_orbit_eV": 0.78}, "ground_state": {"method": "r²SCAN+rVV10", "program": "dft", "energy_above_hull_meV_per_atom": 18, "band_gap_eV": 0.45, "band_gap_with_spin_orbit_eV": 0.25, "magnetic_order": "none"}, "notes_on_the_results": {"notes": ["In so narrow a gap the coupling may have inverted the bands, which this calculation doesn't check.", "The remaining notes are on the crystal's structure and ground state.", "The crystal's relaxation began in space group P-1 with 8 atoms in the primitive cell, and ended within 0.03 Å of the higher symmetry of space group C2/m."]}, "run_times": {"this_property": ["HSE06 single point with band energies (8 atoms, 60 k-points, bands at 2 k-points): 57 s on 32 vCPUs (Intel Xeon).", "HSE06 single point with band energies, 2 runs (8 atoms, bands at 2 k-points): 26 s (16 k-points) and 55 s (50 k-points) on 16 vCPUs (Intel Xeon).", "HSE06+SOC single point with band energies, 2 runs (8 atoms, 50 k-points): 16 min (bands at 1 k-point) and 55 min (bands at 7 k-points) on 32 vCPUs (Intel Xeon).", "Together these used 39 vCPU-hours."]}}